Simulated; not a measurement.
{"property": "nucleation of a metal on a surface: a small cluster, flat against heaped", "metal": "Nb", "atoms": 3, "substrate": "bare RuAl(110)", "series": ["Nb clusters on bare RuAl(110), by the number of atoms", "Clusters of 3 atoms on bare RuAl(110), by the metal", "Clusters of 3 Nb atoms, by the substrate"], "slab": "The slab was cut from the bulk crystal, with 4 atomic layers. The lowest 2 are held at the bulk's places. Its cell has 64 atoms. In r²SCAN+rVV10 this slab is slightly lower with weak magnetic moments, which may be an artefact of the functional.", "method": "Plane-wave PAW DFT, with a dipole correction, a 3×3 k-mesh and 0.15 eV of Gaussian smearing, from which the energies are extrapolated to none. PBEsol (cutoff 420 eV) chose the structures. r²SCAN+rVV10 (450 eV) and RPBE (420 eV) relaxed those again wherever they give a value, with no wider search. All are on r²SCAN+rVV10's lattice. In the DFT code each final energy had a search for lower electronic states with collinear spins, which doesn't try every magnetic order. There is no spin–orbit, zero-point or thermal term, and no vibrations were calculated. The free atom is in each method's lowest state, which needn't be the real atom's.", "search": "The learned potentials PET-MAD-S v1.6.0 and PET-OMat-S v1.0.0 (with D3) and a third one relaxed 370 random, grown and altered starts, and any that split or came within 4.3 Å of its periodic image was dropped. PBEsol at 420 eV on a 2×2 k-mesh shifted off Γ began to relax 8 of their low structures, and went on with 3, of which 2 had the full settings. A potential also chose some of the relaxations' steps, but every structure here ends on DFT's own forces (at most 0.06 eV/Å, or 0.08 in the other relaxed methods).", "definitions": "A cluster is heaped if an atom sits on top of others, or stands over 1.2 Å above one and clearly further from the slab, so an upright one counts. Any other is called flat, and can be tilted, puckered or even three-dimensional. Either may be a saddle. One under which a bond of the slab has parted counts apart, as reacted. Reactions, alloying and defects weren't searched for. But for their difference, the energies are of the lower of flat and heaped, and a positive binding is a gain.", "known_errors": "This method missed our own marks against measurements. In r²SCAN+rVV10, dimers' binding on metals had a median error of 47% (0.09 eV; always guessing the measured median gives 34%), too strong in 6 of 14, with the right sign in 10 of 11 changes over 0.1 eV. Lone atoms' binding, nearly all on metals, had a median error of 26% (0.53 eV; always guessing the measured median gives 15%), too strong in 21 of 26, with the right sign in 48 of 62 changes over 0.1 eV. Whether the flat cluster of six is the lower gave the observed wetting in 50 of 59 pairs, and wrongly said 'wets' in 9 and 'does not wet' in 0, while guessing that metals alone are wetted gets 50. No nitride, silica or passivated face was among these. A search of twice the effort from another seed, on 25 random pairs of this sort, ended over 0.1 eV lower for 8 of 129 structures and as much higher for 1 (by at most 1.2 eV, or 11% of that one's binding against free atoms). It found 6 forms that the first hadn't, and missed 3. With a denser mesh (and a metal one layer thicker) or a wider sheet, the binding per atom of 12 clusters of four against free atoms moved by at most 0.09 eV (2%). Heaped less flat moved by at most 0.11 eV (10% of its mean size), but for one case whose new search missed the lowest heap, by 2.0 eV.", "doubts": ["Some of these results are doubtful; see the notes after them."], "energies_eV": {"binding per atom, against lone adatoms": {"PBEsol": -0.14, "r²SCAN+rVV10": -0.1, "RPBE": -0.05}, "binding of the last atom, against a lone adatom": {"PBEsol": 0.07, "r²SCAN+rVV10": 0.14, "RPBE": 0.35}, "energy per atom over the bulk metal": {"PBEsol": 0.59, "r²SCAN+rVV10": 0.53, "RPBE": 0.56}, "binding per atom, against free atoms": {"PBEsol": 7.11, "r²SCAN+rVV10": 6.23, "RPBE": 5.83}}, "agreement_on_the_sign": {"binding per atom, against lone adatoms": "all 3 methods agree"}, "forms_not_found": {"heaped": "The potentials' search gave no heaped structure, so DFT tried none."}, "structures_in_PBEsol": {"surface_cell_ang": [[11.91, 0.0], [-5.95, 8.42]], "flat": {"shape": "planar", "raised_atoms": 0, "distances_between_neighbours_ang": [2.49, 2.49, 3.39], "each_atom's_nearest_in_the_slab_ang": ["Ru 2.36, Ru 2.46, Al 2.70", "Al 2.62, Al 2.79, Ru 2.83, Ru 2.83", "Ru 2.36, Ru 2.46, Al 2.70"], "heights_over_the_clean_slab's_highest_atom_but_H_ang": [1.92, 2.05, 1.92], "largest_move_of_a_slab_atom_but_H_ang": 0.18, "bader_charge_e": 0.8, "atoms'_Hirshfeld_moments_muB": [0.0, 0.0, 0.0], "moment_of_the_cell_muB": 0.0, "work_function_eV": 3.61, "binding_within_the_cluster_lifted_off_and_frozen_eV": 7.78, "binding_of_that_frozen_cluster_to_the_slab_eV": 13.56, "distance_to_its_periodic_image_ang": 7.8, "atoms_from_its_middle_ang": ["Nb 0.61 1.69 -0.04", "Nb -1.21 0.00 0.09", "Nb 0.61 -1.70 -0.04"], "nearest_slab_atoms_ang": ["Ru 1.95 -2.13 -1.94", "Ru 1.95 2.13 -1.94", "Ru -1.06 -2.08 -1.82", "Ru -1.06 2.08 -1.82", "Al -2.65 0.00 -2.11", "Al 0.46 0.00 -2.14", "Al 0.40 -4.25 -1.94", "Al 0.40 4.25 -1.94"]}}, "lone_adatom": {"binding_against_the_free_atom_eV": {"PBEsol": 7.25, "r²SCAN+rVV10": 6.33, "RPBE": 5.87}, "in_PBEsol": {"each_atom's_nearest_in_the_slab_ang": ["Ru 2.29, Ru 2.29"], "heights_over_the_clean_slab's_highest_atom_but_H_ang": [1.71], "largest_move_of_a_slab_atom_but_H_ang": 0.11, "bader_charge_e": 0.32, "atoms'_Hirshfeld_moments_muB": [0.0], "moment_of_the_cell_muB": 0.0, "work_function_eV": 4.08}}, "free_atom's_unpaired_electrons": {"PBEsol": 5.0, "r²SCAN+rVV10": 5.0, "RPBE": 5.0}, "bulk_metal_cohesive_energy_eV": {"PBEsol": 7.7, "r²SCAN+rVV10": 6.76, "RPBE": 6.39}, "clean_slab_in_PBEsol": {"work_function_eV": 4.78}, "other_runs": "Those of the lone adatom, the clean slab and the other references are in this pair's record of two atoms, and each smaller cluster's in its own.", "notes_on_the_results": {"doubts": ["The program questioned the state or energy of the lone adatom in r²SCAN+rVV10 (unconfirmed_state), the free atom in PBEsol (fractionally_occupied_shell) and the clean slab in r²SCAN+rVV10 (lower_energy_magnetic_state).", "The clean slab is magnetic in r²SCAN+rVV10, which may be an artefact, and the energies there include whatever of that magnetism the metal quenches."]}, "run_times": ["relaxations with a learned potential, and not DFT, 3 runs (67 atoms): 1 to 14 s each on one shared H100.", "search for a cluster's structures on the learned potential PET-MAD-S v1.6.0 (67 atoms): 331 s on 8 vCPUs (AMD EPYC).", "search for a cluster's structures on the learned potential PET-OMat-S v1.0.0 (67 atoms): 260 s on 8 vCPUs (AMD EPYC).", "PBEsol points of a first look at a cluster, in the DFT code, 3 runs (67 atoms): 9 to 10 s each on one H100.", "PBEsol points of a first look at a cluster (first steps chosen on PET-MAD-S v1.6.0, corrected to them), in the DFT code, 3 runs (67 atoms): 17 to 18 s each on one H100.", "PBEsol points of a first look at a cluster (first steps chosen on PET-OMat-S v1.0.0, corrected to them), in the DFT code, 2 runs (67 atoms): 15 to 17 s each on one H100.", "PBEsol points that relax a cluster (first steps chosen on PET-MAD-S v1.6.0, corrected to them), in the DFT code (67 atoms): 21 s on one H100.", "PBEsol points that relax a cluster, with the search for lower states (first steps chosen on PET-MAD-S v1.6.0, corrected to them), in the DFT code, 2 runs (67 atoms): 25 to 26 s each on one H100.", "r²SCAN+rVV10 points that relax a cluster, with the search for lower states (first steps chosen on PET-MAD-S v1.6.0, corrected to them), in the DFT code (67 atoms): 42 s on one H100.", "RPBE points that relax a cluster, with the search for lower states (first steps chosen on PET-MAD-S v1.6.0, corrected to them), in the DFT code (67 atoms): 30 s on one H100.", "PBEsol single points of a cluster lifted off its slab, with the search for lower states, in the DFT code (3 atoms): 9 s on one H100."]}